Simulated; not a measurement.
{"formula": "CsWAsO6", "space_group": "Ima2", "property": "band gap", "method": {"name": "HSE06, without phonons or spin–orbit coupling, but for the values that name the coupling", "program": "dft", "known_error": "In our tests on 25 oxides of early transition metals to which it gave 2 to 4 eV, HSE06 missed the measured gap, mostly an edge of absorption, by 0.4 eV on average, and was usually too wide."}, "notes": ["The change that spin–orbit coupling makes to the gap is from HSE06 made self-consistent with it.", "Coordinates of k are in the reciprocal axes of the conventional cell."], "structure": {"cell": {"a": 6.803, "b": 9.901, "c": 7.295}, "sites": [["Cs", "4b", 0.25, 0.132, 0], ["W", "4b", 0.25, 0.7426, 0.2614], ["As", "4a", 0, 0, 0.4897], ["O", "4b", 0.25, 0.064, 0.4894], ["O", "4b", 0.25, 0.6779, 0.4933], ["O", "8c", 0.0543, 0.6262, 0.813], ["O", "8c", 0.0548, 0.6246, 0.169]], "relaxed_in": "r²SCAN", "starting_structure": "a guess, made by putting other elements into another crystal's structure, and relaxing or resizing it with learned potentials"}, "values": {"band_gap_eV": 3.81, "gap_type": "indirect", "valence_top_at": "zone-boundary point k = (0, 1, 0)", "conduction_bottom_at": "Γ", "least_direct_gap_eV": 4.05, "least_direct_gap_at": "zone-boundary point k = (0.5, 0.5, 0)", "band_gap_with_spin_orbit_eV": 3.8, "least_direct_gap_with_spin_orbit_eV": 4.0}, "ground_state": {"method": "r²SCAN", "program": "dft", "energy_above_hull_meV_per_atom": 10, "band_gap_eV": 2.75, "band_gap_with_spin_orbit_eV": 2.74, "magnetic_order": "none"}, "run_times": {"this_property": ["HSE06 single point with band energies, 2 runs (18 atoms): 8 s (16 k-points, bands at 1 k-point) and 55 s (48 k-points, bands at 3 k-points) on 16 vCPUs.", "HSE06+SOC single point with band energies (18 atoms, 16 k-points, bands at 1 k-point): 43 s on 16 vCPUs (AMD EPYC).", "Together these used 28 vCPU-minutes."]}}